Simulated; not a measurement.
{"formula": "Sc2V4Si5", "space_group": "Ibam", "property": "Bader charges", "method": {"name": "r²SCAN, with Bader's analysis of the density", "program": "our DFT code", "known_error": "In our tests on over 100 crystals, our DFT code's and VASP's mean charges of an element differed by 0.01 e in the median, and by about 0.3 e at most, in perchlorates, where our DFT code's match a calculation with all the electrons."}, "notes": ["Sites are numbered by element in the order of the structure's list, and are given only where an element's atoms differ by 0.05 e or more.", "A Bader charge is not an oxidation state: in a salt it's usually smaller, and in an alloy it also counts how the atoms share the space.", "Our own script averages the atoms' charges, and gives any maximum of the density on a bond between two like atoms of a non-metal or metalloid to those atoms.", "Electrons between the atoms, as in an electride, count as an atom's unless the density has a maximum there.", "The remaining notes are on the crystal's structure and ground state.", "r²SCAN can give a metal moments that are too large, or that the real one lacks, and can choose the wrong order."], "structure": {"cell": {"a": 7.73, "b": 16.383, "c": 4.991}, "sites": [["Sc", "8j", 0.1194, 0.142, 0], ["V", "8g", 0, 0.3117, 0.25], ["V", "8j", 0.2447, 0.4384, 0], ["Si", "4a", 0, 0, 0.25], ["Si", "8j", 0.0799, 0.5637, 0], ["Si", "8j", 0.2053, 0.788, 0]], "relaxed_in": "r²SCAN", "starting_structure": "a guess, made by putting other elements into another crystal's structure, and relaxing or resizing it with learned potentials"}, "values": {"mean_charges_e": {"Sc": 1.47, "V": 0.78, "Si": -1.21}, "charges_of_unlike_sites_e": {"V1": 0.74, "V2": 0.82, "Si1": -1.26, "Si2": -0.95, "Si3": -1.46}, "mean_basin_volumes_Å3": {"Sc": 10.3, "V": 11.1, "Si": 18.6}}, "ground_state": {"method": "r²SCAN", "program": "our DFT code", "energy_above_hull_meV_per_atom": 14, "magnetic_order": "antiferromagnetic"}, "run_times": {"this_property": ["Our DFT code, r²SCAN single point with Bader charges (22 atoms, 320 k-points, spin-polarised): 3.3 min on 16 vCPUs (AMD EPYC)."]}}